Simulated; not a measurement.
{"film": "amorphous In–Ga–Zn oxide (In:Ga:Zn = 1:1:2)", "defect": "one H in an oxygen vacancy", "series": "Single H atoms in oxygen vacancies in amorphous In–Ga–Zn oxide (In:Ga:Zn = 1:1:2), from site to site", "method": "Plane-wave PAW DFT in our DFT code, at the one k-point (¼, ¼, ¼) and at the film's own fixed lattice. r²SCAN found the structures, with the middle of a smooth cutoff at 330 eV in the searches and then at 540 eV. HSE06, DD-PBE0 and HISS are single points at those structures, at 510 eV. DD-PBE0 has 1/ε∞ = 0.28 of exact exchange, by the film's calculated ε∞, and HISS is a double range-separated hybrid. An even number of electrons was relaxed without spin, and then tested for a lower magnetic state in r²SCAN, but in the hybrids only at saddles with a narrow gap. \"HSE06, relaxed\" is no single point, but has each structure converged again in HSE06. At each charge DFT relaxed starting structures about the site, and for a full shell that stayed there a learned potential proposed more. The lowest form at the site was taken, which needn't be the lowest in the cell. Where hops were searched, it then settled, step by step, into any lower minimum that it reaches with its electrons kept, either over less than 0.2 eV or, if that minimum is no hop away, by a way no higher than its lowest hop. Values are for the settled form unless they say otherwise. Only forms with the H on metal were searched, and a hydroxyl beside trapped electrons may lie lower. Further electrons count as the defect's if a metal within 4.2 Å of the H has a good share of them, so their trap may be a new bond beside it. Some starts at −1 moved metals or an O by 1 to 3 Å to make room for one, and how fast such a form arises is unknown. The learned potential followed up only the first round of those starts, and only where that gave a new or lower form. A hop moves an O or H by over 1.5 Å to another site, or changes what an H is bonded to. It keeps any trapped electrons at every minimum and saddle on its way, and in r²SCAN has a barrier back of at least 0.15 eV. Its barrier is r²SCAN's highest saddle over the start, with no zero-point energy or correction for images. Where it has several, those within 0.1 eV of that one were tested too, and some lower ones, as where its prefactor is large. Its rate adds the waiting time over any of them that lengthens the wait by a quarter or more in some method. An untested one may still be the slowest. A rate is along that one way, and counts no time in any minimum but the start. A hop's end may fall further. A single hop may be undone, so these aren't the activation energies of diffusion. Climbing-image nudged elastic bands (NEBs) ran towards the likeliest neighbouring minima. A saddle was sought at each hump, and any that converged was relaxed down both sides, until saddles, or NEBs with no hump, joined the two ends, or a few rounds had run. The lowest hops found are given, with each sort of end in turn. Rates are from harmonic transition-state theory with quantum modes and no thermal expansion, times Skodje and Truhlar's tunnelling factor for a parabolic barrier. A prefactor is one saddle's rate divided by exp(−barrier/kT), so it includes the zero-point energy, which the barrier leaves out. Every method's rate has r²SCAN's prefactor, in which any other mode within 15 cm⁻¹ of zero counts as 15. The modes are the whole cell's, at the lower cutoff. Structures and charges are r²SCAN's. In, Ga and Zn count as bonded to O within 2.65, 2.35 and 2.5 Å, and to H within 2.45, 2.2 and 2.25. A bond to O is broken or made if it passes that by 0.15 Å on both sides. Coordinates are in Å from the O, the vacant site, the H or the middle of two H.", "film's_making": "The film is modelled by 8 cubic, periodic and stoichiometric cells of 162 atoms, with no surface and no hydrogen of their own. A learned potential cooled each from a melt, at 30 K/ps from 1,900 to 700 K, at no pressure. Most compositions were cooled more slowly, but those like this one then tend to crystallise. r²SCAN relaxed the cells to zero pressure, though a cube keeps a shear stress of about 1 GPa, and aged them: it put a vacancy (neutral, and +2) or a proton at each O, or a hydride beside each metal atom, relaxed, undid that and relaxed again, and kept any form that was over 0.04 eV lower with no O–O or metal–metal bond. A wider search can still find lower ones. A sputtered or ALD film isn't made so, and its structure may differ.", "known_errors": "At 34 sites r²SCAN's search was repeated with twice the effort and another seed. Of their 50 lowest barriers, 37 stayed within 0.05 eV. The rest moved by a median of 24%, and three several-fold, mostly as the defect began in another form. At the full cutoff and with opposite finite differences, 12 hops' r²SCAN prefactors moved by 0.08 of a decade (root mean square; 20%), but the harmonic approximation itself wasn't tested. Converged again in cells eight times as large, in r²SCAN at the lower cutoff, 61 barriers moved by 0.10 eV (root mean square; 12% of their mean), and most where the defect rearranges the film widely. Nine more had saddles whose filled level lay over r²SCAN's conduction edge or within 0.3 eV of it, and at least four of those ionised. Even with their electrons kept at the defect, the nine fell by 25% on average (17% in HSE06 at those structures), and two by over 75%. At the same structures, 31 r²SCAN barriers differed in VASP by 0.05 eV (root mean square; 6%). Against the RPA at the same structures, 36 barriers of defects with H were on average 12% lower in r²SCAN, and 7 to 8% in HSE06 and DD-PBE0, while HISS's scattered by 12%. For 24 of bare vacancies, the root mean square difference was 5% in HSE06 and DD-PBE0, 10% in r²SCAN and 14% in HISS.", "lab_check": "We found no measured barrier or rate that is known to be this defect's, so these values are unchecked. Models of films' anneals and transistors' drift that were built on like calculations have missed their tests against measurements.", "cell": {"atoms": "In18 Ga18 Zn36 O90", "side_Å": 12.91, "film's_density_g/cm³": 5.67}, "site": "cell 7, site 108 (GaZn2), an O that was chosen at random, apart from its cell's others, but its defect then led to a lower form of the cell, in which it needn't be a typical one", "charges": [{"charge": "+1", "start": {"vacant_O_site_in_the_perfect_film": {"its_metals_(and_how_many_O_each_has)": "Ga at 1.82 Å (4 O), Zn at 1.95 Å (4 O), Zn at 1.97 Å (4 O)", "Bader_charge_e": -1.3, "electron's_potential_energy_over_the_mean_at_O_eV": 0.3}, "hydrogen_is": "H on metal", "hydrogen": [{"nearest_O_Å": 2.814, "its_metals": "Ga at 1.65 Å (3 O), Zn at 1.87 Å (3 O)", "Bader_charge_e": -0.45}]}, "search": "36 relaxations at neighbouring places, 25 NEBs and 30 saddles", "hops": [{"hop": "from H on metal to a hydroxyl", "saddles_on_the_way": 1, "H_moves_Å": [2.44], "film's_change": {"furthest_move": "Zn by 1.11 Å", "move_over_0.5_Å": "2 Zn", "bonds_broken": "1 Zn–O", "bonds_made": "1 Zn–O"}, "saddle": {"its_unstable_mode_moves_most": "H", "hydrogen": [{"nearest_O_Å": 1.529, "its_metals": "Ga at 1.93 Å (3 O), Zn at 2.17 Å (3 O)", "Bader_charge_e": -0.03}], "atoms_within_3.5_Å_of_the_moving_H_xyz": "H 0.00 0.00 0.00; O 1.48 -0.23 0.30; Ga -1.29 -0.88 -1.13; Zn -1.27 1.75 -0.17; Zn 1.09 -2.02 1.22; O 0.17 -1.76 -1.96; In 1.97 1.74 -0.75; O 0.24 2.89 -0.52; O 0.06 -1.38 2.71; O 1.39 1.29 -2.73; O -2.17 -0.12 -2.61; O -2.42 -2.32 -0.80", "imaginary_wavenumber_cm⁻¹": 1289}, "end": {"hydrogen_is": "a hydroxyl", "hydrogen": [{"nearest_O_Å": 0.967, "next_O_Å": 2.38, "between_those_O_Å": 3.24, "nearest_O's_metals": "In at 2.17 Å (6 O), In at 2.19 Å (6 O)", "Bader_charge_e": 0.57}], "trapped_electrons": {"of_the_highest_filled_level": "Ga with 3 O has 20% (and gains 0.70 e), Zn with 3 O has 15% (and gains 0.40 e), Zn with 3 O has 7% (and gains 0.16 e)", "closest_of_those_metals": "Zn–Zn at 2.54 Å, against 2.64 in the perfect film"}}, "end_over_the_start_eV": {"r²SCAN": -0.49, "HSE06": -0.51, "DD-PBE0": -0.49, "HISS": -0.35, "HSE06, relaxed": -0.52}, "barrier_eV": {"r²SCAN": 1.17, "HSE06": 1.28, "DD-PBE0": 1.34, "HISS": 1.56, "HSE06, relaxed": 1.29}, "barrier's_range_across_methods": {"eV": 0.39, "percent_of_their_mean": 30}, "zero-point_change_eV": -0.11, "rates": {"100 °C": {"prefactor_THz": 770.0, "log10_of_the_rate_per_second": {"r²SCAN": -0.9, "HSE06": -2.5, "DD-PBE0": -3.2, "HISS": -6.2, "HSE06, relaxed": -2.5}, "range_in_decades": 5.3, "H's_rate_over_D's": 4.3}, "250 °C": {"prefactor_THz": 200.0, "log10_of_the_rate_per_second": {"r²SCAN": 3.0, "HSE06": 1.9, "DD-PBE0": 1.4, "HISS": -0.8, "HSE06, relaxed": 1.9}, "range_in_decades": 3.8, "H's_rate_over_D's": 2.3}, "400 °C": {"prefactor_THz": 120.0, "log10_of_the_rate_per_second": {"r²SCAN": 5.3, "HSE06": 4.5, "DD-PBE0": 4.0, "HISS": 2.4, "HSE06, relaxed": 4.4}, "range_in_decades": 2.9, "H's_rate_over_D's": 1.9}}}, {"hop": "from H on metal to a hydroxyl", "saddles_on_the_way": 1, "H_moves_Å": [2.12], "film's_change": {"furthest_move": "Zn by 0.51 Å", "move_over_0.5_Å": "1 Zn", "bonds_broken": "1 Zn–O"}, "saddle": {"its_unstable_mode_moves_most": "H", "hydrogen": [{"nearest_O_Å": 1.395, "next_O_Å": 2.85, "between_those_O_Å": 2.97, "nearest_O's_metals": "Ga at 1.86 Å (4 O), Zn at 1.98 Å (4 O), Zn at 2.04 Å (4 O)", "its_metals": "Ga at 1.99 Å (3 O)", "Bader_charge_e": 0.08}], "atoms_within_3.5_Å_of_the_moving_H_xyz": "H 0.00 0.00 0.00; O 0.58 -0.47 1.18; Ga -0.55 -0.38 -1.87; Zn 2.04 -1.41 0.11; Ga -0.79 -1.34 2.10; Zn -1.83 1.55 1.18; O 2.74 0.20 -0.74; Zn -0.52 2.62 -1.02; Zn 1.57 0.74 2.39; O -1.71 0.25 2.52; O -1.67 -1.87 -1.75; O 0.96 -1.16 -2.79; O 1.01 -3.04 -0.51; O -1.84 -2.45 1.10", "imaginary_wavenumber_cm⁻¹": 1371}, "end": {"hydrogen_is": "a hydroxyl", "hydrogen": [{"nearest_O_Å": 0.98, "next_O_Å": 2.62, "between_those_O_Å": 2.96, "nearest_O's_metals": "Ga at 1.91 Å (4 O), Zn at 2.03 Å (4 O), Zn at 2.14 Å (4 O)", "Bader_charge_e": 0.57}], "trapped_electrons": {"of_the_highest_filled_level": "Ga with 3 O has 19% (and gains 0.69 e), Zn with 3 O has 14% (and gains 0.41 e)", "closest_of_those_metals": "Ga–Zn at 2.66 Å, against 3.19 in the perfect film"}}, "end_over_the_start_eV": {"r²SCAN": 0.6, "HSE06": 0.59, "DD-PBE0": 0.63, "HISS": 0.82, "HSE06, relaxed": 0.59}, "barrier_eV": {"r²SCAN": 1.47, "HSE06": 1.56, "DD-PBE0": 1.61, "HISS": 1.91, "HSE06, relaxed": 1.56}, "barrier's_range_across_methods": {"eV": 0.45, "percent_of_their_mean": 27}, "zero-point_change_eV": -0.12, "rates": {"100 °C": {"prefactor_THz": 2000.0, "log10_of_the_rate_per_second": {"r²SCAN": -4.5, "HSE06": -5.7, "DD-PBE0": -6.5, "HISS": -10.5, "HSE06, relaxed": -5.7}, "range_in_decades": 6.0, "H's_rate_over_D's": 5.1}, "250 °C": {"prefactor_THz": 400.0, "log10_of_the_rate_per_second": {"r²SCAN": 0.5, "HSE06": -0.4, "DD-PBE0": -0.9, "HISS": -3.8, "HSE06, relaxed": -0.4}, "range_in_decades": 4.3, "H's_rate_over_D's": 2.4}, "400 °C": {"prefactor_THz": 220.0, "log10_of_the_rate_per_second": {"r²SCAN": 3.4, "HSE06": 2.7, "DD-PBE0": 2.3, "HISS": 0.0, "HSE06, relaxed": 2.7}, "range_in_decades": 3.3, "H's_rate_over_D's": 1.9}}}, {"hop": "H moves among the metals", "saddles_on_the_way": 1, "H_moves_Å": [3.26], "film's_change": {"furthest_move": "In by 1.14 Å", "move_over_0.5_Å": "1 In, 1 Ga, 3 Zn and 3 O", "bonds_broken": "2 In–O and 2 Zn–O", "bonds_made": "1 In–O, 1 Ga–O and 2 Zn–O"}, "saddle": {"its_unstable_mode_moves_most": "H", "hydrogen": [{"nearest_O_Å": 2.53, "its_metals": "Zn at 1.62 Å (3 O), Zn at 2.24 Å (4 O)", "Bader_charge_e": -0.38}], "atoms_within_3.5_Å_of_the_moving_H_xyz": "H 0.00 0.00 0.00; Zn -0.45 0.11 1.56; Zn -1.70 1.43 -0.29; O -2.35 0.06 0.95; O 1.46 0.86 1.96; O 2.43 -0.90 -0.71; O -1.29 -2.29 -0.83; Ga 1.27 2.42 0.94; O -0.54 2.80 0.73; Ga -2.77 -1.38 -0.06; O -1.16 2.09 -2.09; In 3.00 -0.54 1.31", "imaginary_wavenumber_cm⁻¹": 269}, "end": {"hydrogen_is": "H on metal", "hydrogen": [{"nearest_O_Å": 2.524, "its_metals": "Zn at 1.77 Å (3 O), Zn at 1.82 Å (4 O)", "Bader_charge_e": -0.43}]}, "end_over_the_start_eV": {"r²SCAN": 2.27, "HSE06": 2.35, "DD-PBE0": 2.38, "HISS": 2.55}, "barrier_eV": {"r²SCAN": 2.78, "HSE06": 2.94, "DD-PBE0": 2.99, "HISS": 3.23, "HSE06, relaxed": 2.93}, "barrier's_range_across_methods": {"eV": 0.45, "percent_of_their_mean": 15}, "zero-point_change_eV": -0.07, "rates": {"100 °C": {"prefactor_THz": 72.0, "log10_of_the_rate_per_second": {"r²SCAN": -23.7, "HSE06": -25.8, "DD-PBE0": -26.5, "HISS": -29.8, "HSE06, relaxed": -25.8}, "range_in_decades": 6.0, "H's_rate_over_D's": 1.4}, "250 °C": {"prefactor_THz": 56.0, "log10_of_the_rate_per_second": {"r²SCAN": -13.1, "HSE06": -14.5, "DD-PBE0": -15.0, "HISS": -17.4, "HSE06, relaxed": -14.5}, "range_in_decades": 4.3, "H's_rate_over_D's": 1.3}, "400 °C": {"prefactor_THz": 50.0, "log10_of_the_rate_per_second": {"r²SCAN": -7.1, "HSE06": -8.3, "DD-PBE0": -8.7, "HISS": -10.5, "HSE06, relaxed": -8.3}, "range_in_decades": 3.3, "H's_rate_over_D's": 1.3}}, "notes": ["At the end, relaxing in HSE06 led to another structure, with a move of 1.4 Å, so that has no value."]}]}], "note_on_the_runs": "A run of rough relaxations has up to four, with the time of all and the steps of the longest.", "run_times": ["rough r²SCAN relaxations of a search, in our DFT code, 32 runs (162 atoms): 241 to 613 s each on 8 vCPUs (AMD EPYC).", "rough r²SCAN bands, with their saddles and descents, in our DFT code, 79 runs (162 atoms): 112 to 2,408 s each on 8 vCPUs (AMD EPYC).", "r²SCAN saddle search and single point, in our DFT code, 3 runs (162 atoms): 292 to 317 s each on 8 vCPUs (AMD EPYC).", "single points in HSE06, DD-PBE0, HISS, with the search for lower states, in our DFT code, 6 runs (162 atoms): 38 to 62 s each on one H200.", "HSE06 saddle search and single point, in our DFT code, 3 runs (162 atoms): 26 to 32 s each on one H200.", "r²SCAN relaxation and single point, in our DFT code, 3 runs (162 atoms): 247 to 311 s each on 8 vCPUs (AMD EPYC).", "HSE06 relaxation and single point, in our DFT code, 3 runs (162 atoms): 22 to 24 s each on one H200.", "the whole cell's rough r²SCAN force constants, by finite differences, in our DFT code, 4 runs (162 atoms): 155 to 210 s each on one H200."]}